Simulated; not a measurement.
{"series": "Adsorption of GeH4 on monoclinic ZrO₂(-111)", "what_changes": "how the surface is ended", "about": "These values are gathered from the members' own records, and the series may have further members that aren't given here. A pair of members is compared in the methods that have both. The methods disagree on it if two put it in opposite orders, each by more than any stated margin, and it's otherwise too close to tell if one is within that margin. Signs are counted likewise. A percentage is null where the mean size is within the margin. Agreement between methods doesn't show that they're right.", "quantities": [{"quantity": "adsorption energy, in eV", "methods_and_checks": ["Plane-wave PAW DFT, with one adsorbate in a periodic slab's cell. A learned potential proposed the poses, r²SCAN+rVV10 relaxed the best, and the other functionals took its lowest structure, which they relaxed again on metals and left as it was elsewhere, so another form may be lower in them. Each value is for the lowest structure found in which the adsorbate stays whole, counted from the clean slab and the free adsorbate, and is negative for binding. A member that reacted in every start, or in effect in its lowest structure, is missing. Reactions weren't searched for and no barrier was calculated, so a member with no remark on a lower product may be only metastable too. Members can also differ in their cell, as each one's coverage shows, and unlike surfaces in their slab's thickness and in how fully they're ended."], "members": [{"member": "bare monoclinic ZrO₂(-111)", "note": "0.8 per nm²; H partly bonded to the surface's Zr at 2.49 Å; its class is unchecked against measurements", "r²SCAN+rVV10": -0.45, "rev-vdW-DF2": -0.37, "RPBE-D3": -0.39, "HSE06-D3": -0.54, "ωB97M-V": -0.49}, {"member": "fluorinated monoclinic ZrO₂(-111), with 18.0 F per nm²", "note": "0.8 per nm²; H partly bonded to the surface's Zr at 2.44 Å; counted from a metastable form of the clean slab; its class is unchecked against measurements", "r²SCAN+rVV10": -0.31, "rev-vdW-DF2": -0.23, "RPBE-D3": -0.2, "HSE06-D3": -0.39, "ωB97M-V": -0.34}, {"member": "hydroxylated monoclinic ZrO₂(-111), with 4.5 bridging OH per nm²", "note": "0.8 per nm²; H partly bonded to the surface's Zr at 2.48 Å; its class is unchecked against measurements", "r²SCAN+rVV10": -0.41, "rev-vdW-DF2": -0.33, "RPBE-D3": -0.38, "HSE06-D3": -0.51, "ωB97M-V": -0.45}], "agreement": {"margin": 0.05, "all methods": {"on_each_member's_sign": {"agree": 3, "disagree": 0}, "on_each_pair's_order": {"agree": 2, "disagree": 0, "too_close_to_tell": 1}}, "rev-vdW-DF2 against r²SCAN+rVV10": {"on_each_member's_sign": {"agree": 3, "disagree": 0}, "on_each_pair's_order": {"agree": 2, "disagree": 0, "too_close_to_tell": 1}, "mean_difference": 0.08, "mean_absolute_difference_as_percent_of_the_mean_size": 20.5, "mean_absolute_difference_in_changes_between_members_as_percent_of_their_mean_size": 0.0}, "RPBE-D3 against r²SCAN+rVV10": {"on_each_member's_sign": {"agree": 3, "disagree": 0}, "on_each_pair's_order": {"agree": 2, "disagree": 0, "too_close_to_tell": 1}, "mean_difference": 0.0667, "mean_absolute_difference_as_percent_of_the_mean_size": 17.1, "mean_absolute_difference_in_changes_between_members_as_percent_of_their_mean_size": 57.1}, "HSE06-D3 against r²SCAN+rVV10": {"on_each_member's_sign": {"agree": 3, "disagree": 0}, "on_each_pair's_order": {"agree": 2, "disagree": 0, "too_close_to_tell": 1}, "mean_difference": -0.09, "mean_absolute_difference_as_percent_of_the_mean_size": 23.1, "mean_absolute_difference_in_changes_between_members_as_percent_of_their_mean_size": 14.3}, "ωB97M-V against r²SCAN+rVV10": {"on_each_member's_sign": {"agree": 3, "disagree": 0}, "on_each_pair's_order": {"agree": 2, "disagree": 0, "too_close_to_tell": 1}, "mean_difference": -0.0367, "mean_absolute_difference_as_percent_of_the_mean_size": 9.4, "mean_absolute_difference_in_changes_between_members_as_percent_of_their_mean_size": 7.1}}}]}